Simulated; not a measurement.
{"subject": "Diffusion of Re along the Σ5 (210)[001] symmetric tilt boundary of Ir (fcc)", "series": ["Solutes and the host's own atoms diffusing along the Σ5 (210)[001] symmetric tilt boundary of Ir (fcc), in which the moving element changes", "Diffusion of Re along grain boundaries of Ir (fcc), in which the boundary changes", "Diffusion of Re along the Σ5 (210)[001] symmetric tilt boundary of metals, in which the host changes"], "method": "Plane-wave PAW r²SCAN, at a cutoff of 570 eV, with no spin–orbit coupling, zero-point energy, tunnelling or entropy. The periodic cell has 150 sites and one defect, 8.6 Å from its images. Its size is fixed, as are the atoms at its second boundary, 13.3 Å away. The perfect crystal's cell has 108 sites, and meshes that are about as dense. A learned potential proposed the defect's forms and the hops between them, some of several atoms at once, within about 4.5 Å of the boundary. An optimiser of ours then relaxed on r²SCAN's forces the forms that might be lowest, and the forms and saddles of the lowest routes, aiming at 0.03 eV/Å, on 5 k-points and with a Gaussian smearing of 0.25 eV. Those runs had no spin. It passed by those of the host's hops that the potential, corrected by the case's DFT results, put about 0.3 eV or more under their route's top. Each relaxed hop was traced from end to end, in steps that move no atom by more than about 1 Å, so a short one may have no points but its ends and its top. No frequencies were calculated. Each energy is a single point on 25 k-points, with a search for lower electronic states, extrapolated from a smearing of 0.15 eV. There the program solves a few k-points and interpolates to the rest, and the search's trials take a coarser mesh. The other methods are such single points on r²SCAN's deciding structures, on 25 k-points, scaled to their own volume of Ir: PBEsol (330 eV, lengths × 0.9959) and RPBE (330 eV, lengths × 1.011). Lengths, charges and moments are r²SCAN's. A route is a chain of hops that carries Re on without end, at least partly along the named direction, and its migration barrier is its highest point over that defect's lowest form. A guest and its vacancy or extra atom travel together, within about half the cell's width, so routes on which they part are left out. Each activation energy counts from the lowest state in its own cell, so where the boundary binds the mover it can have a higher one than the crystal and still carry more. An activation energy adds the cost of forming that defect from the lowest state of Re in the same cell, with the host's atoms taken from or given to the perfect crystal.", "known_errors": "In random cases without a gap, a second search, twice as hard and on another potential, changed the easiest direction's value by 0.03 eV on average (2% of the mean value), and by over 0.1 eV in 4 of 32, and the other direction's by 0.02 eV on average (1% of the mean value), and by over 0.1 eV in 3 of 32. In tests, mostly of metals' grain boundaries, a new search in a cell of about twice the area changed the easiest direction's value by 0.15 eV on average (8% of the mean value), and by over 0.1 eV in 7 of 12, and the other direction's by 0.13 eV on average (6% of the mean value), and by over 0.1 eV in 3 of 11. One ordered boundary or interface at 0 K isn't a real one, which is more disordered and has many routes.", "lab_check": "This sort missed its lab check, of activation energies in metals. Differences between guests in one metal were off by 0.41 eV, or 148% of their measured size. Differences between metals' self-diffusion were off by 0.50 eV, or 54% of their measured size. Most guests' measurements are of the triple product, which includes segregation, and were compared with the route's top over the guest in the perfect crystal. The median of three of our higher-energy boundaries stood for a polycrystal. Each was taken in its easiest direction, though a real polycrystal needs the harder ones too.", "clean_boundary": {"method": "r²SCAN", "crystal": "fcc", "sigma": 5, "disorientation_deg": 36.87, "energy_J_m2": 1.634, "excess_volume_A": 0.4, "work_of_separation_J_m2": 5.07, "roomiest_hole_radius_A": 2.25, "roomiest_hole_radius_in_the_bulk_A": 1.92, "repeat_in_coincidence_cells": 1, "found_by": "A search of 5,099 trials on interatomic potentials, ranked by the learned PET-MAD, varied the grains' slide, the boundary's number of atoms and its repeat, at the crystal's composition. r²SCAN relaxed the lowest candidates, and this is the lowest of those that ended soundly, or the simplest that ties with it."}, "doubts": ["Some of these results are doubtful; see the notes after them."], "in_the_perfect_crystal": [{"defect": "Re on a site", "searched": {"PET-MAD": {"starts": 5, "forms": 1}, "r²SCAN": {"forms": 1}}, "forms": [{"form": "A", "Re": {"neighbours_A": {"Ir": [2.7, 2.7, 2.7, 2.7, 2.7, 2.7, 2.7, 2.7, 2.7, 2.7, 2.7, 2.7]}, "next_atom_beyond_those_A": 3.85, "Voronoi_volume_A3": 13.9, "from_the_nearest_Ir_site_A": 0.0, "Bader_charge_e": 0.84}, "over_the_lowest_form_eV": {"r²SCAN": 0.0}}], "lowest_form_over_the_lowest_state_of_Re_here_eV": {"r²SCAN": 0.0, "PBEsol": 0.0, "RPBE": 0.0}}, {"defect": "Re in place of Ir, with one Ir vacancy", "searched": {"PET-MAD": {"starts": 20, "forms": 6, "paths": 12}, "r²SCAN": {"forms": 4, "paths": 1}}, "forms": [{"form": "A", "Re": {"neighbours_A": {"Ir": [2.68, 2.68, 2.68, 2.68, 2.7, 2.7, 2.71, 2.71, 2.71, 2.71, 2.71, 2.74]}, "next_atom_beyond_those_A": 3.83, "Voronoi_volume_A3": 14.0, "from_the_nearest_Ir_site_A": 0.03, "Bader_charge_e": 0.85}, "emptiest_Ir_site_before_it_was_emptied": {"neighbours_A": {"Ir": [2.72, 2.72, 2.72, 2.72, 2.72, 2.72, 2.72, 2.72, 2.72, 2.72, 2.72, 2.72]}, "next_atom_beyond_those_A": 3.84, "Voronoi_volume_A3": 14.2}, "nearest_atom_to_that_site_now_A": 2.68, "Re_to_that_A": 5.4, "over_the_lowest_form_eV": {"r²SCAN": 0.0}}, {"form": "B", "Re": {"neighbours_A": {"Ir": [2.69, 2.69, 2.7, 2.7, 2.7, 2.7, 2.7, 2.7, 2.7, 2.7, 2.7, 2.7]}, "next_atom_beyond_those_A": 3.84, "Voronoi_volume_A3": 13.9, "from_the_nearest_Ir_site_A": 0.0, "Bader_charge_e": 0.84}, "emptiest_Ir_site_before_it_was_emptied": {"neighbours_A": {"Ir": [2.72, 2.72, 2.72, 2.72, 2.72, 2.72, 2.72, 2.72, 2.72, 2.72, 2.72, 2.72]}, "next_atom_beyond_those_A": 3.84, "Voronoi_volume_A3": 14.2}, "nearest_atom_to_that_site_now_A": 2.67, "Re_to_that_A": 7.19, "over_the_lowest_form_eV": {"r²SCAN": 0.03}}, {"form": "C", "Re": {"neighbours_A": {"Ir": [2.68, 2.68, 2.68, 2.68, 2.7, 2.7, 2.7, 2.7, 2.72, 2.72, 2.72, 2.72]}, "next_atom_beyond_those_A": 3.84, "Voronoi_volume_A3": 13.9, "from_the_nearest_Ir_site_A": 0.03, "Bader_charge_e": 0.83}, "emptiest_Ir_site_before_it_was_emptied": {"neighbours_A": {"Ir": [2.72, 2.72, 2.72, 2.72, 2.72, 2.72, 2.72, 2.72, 2.72, 2.72, 2.72, 2.72]}, "next_atom_beyond_those_A": 3.84, "Voronoi_volume_A3": 14.2}, "nearest_atom_to_that_site_now_A": 2.68, "Re_to_that_A": 3.81, "over_the_lowest_form_eV": {"r²SCAN": 0.09}}, {"form": "D", "Re": {"neighbours_A": {"Ir": [2.66, 2.66, 2.66, 2.66, 2.68, 2.69, 2.69, 2.71, 2.71, 2.71, 2.72]}, "next_atom_beyond_those_A": 3.8, "Voronoi_volume_A3": 14.7, "from_the_nearest_Ir_site_A": 0.02, "Bader_charge_e": 0.84}, "emptiest_Ir_site_before_it_was_emptied": {"neighbours_A": {"Ir": [2.72, 2.72, 2.72, 2.72, 2.72, 2.72, 2.72, 2.72, 2.72, 2.72, 2.72, 2.72]}, "next_atom_beyond_those_A": 3.84, "Voronoi_volume_A3": 14.2}, "nearest_atom_to_that_site_now_A": 2.66, "Re_to_that_A": 2.7, "over_the_lowest_form_eV": {"r²SCAN": 0.2}}], "lowest_form_over_the_lowest_state_of_Re_here_eV": {"r²SCAN": 1.61, "PBEsol": 1.86, "RPBE": 1.53}, "main_hops": [{"hop": 1, "between_forms": ["D", "D"], "atoms_that_move_A": [["Re", 2.68]], "Re_at_the_top": {"neighbours_A": {"Ir": [2.46, 2.46, 2.46, 2.46, 2.92, 2.92, 2.94, 2.94]}, "next_atom_beyond_those_A": 3.59, "Voronoi_volume_A3": 17.6, "Bader_charge_e": 0.88, "moment_muB": 1.01}, "top_over_its_two_ends_eV": {"r²SCAN": [3.18, 3.18]}, "top_over_the_lowest_form_eV": {"r²SCAN": 3.38}}], "lowest_route_in_any_direction": {"hops_in_a_repeat": 4, "repeat_A": 2.72, "highest_hop": 1, "migration_barrier_eV": {"r²SCAN": 3.38, "PBEsol": 3.6, "RPBE": 3.25}}}, {"defect": "Re as an interstitial, or on a site beside an interstitial Ir atom", "not_calculated": "The learned potential put this defect's forms, and any routes that it found, over 1 eV above another's."}], "at_the_boundary": [{"defect": "Re on a site", "searched": {"PET-MAD": {"starts": 26, "forms": 10}, "r²SCAN": {"forms": 4}}, "forms": [{"form": "A", "Re": {"height_A": 2.69, "neighbours_A": {"Ir": [2.59, 2.59, 2.69, 2.69, 2.7, 2.71, 2.73, 2.73, 2.74, 2.74, 2.75, 2.83]}, "next_atom_beyond_those_A": 3.77, "Voronoi_volume_A3": 14.0, "from_the_nearest_Ir_site_A": 0.06, "Bader_charge_e": 0.84}, "over_the_lowest_form_eV": {"r²SCAN": 0.0}}, {"form": "B", "Re": {"height_A": 4.44, "neighbours_A": {"Ir": [2.66, 2.66, 2.68, 2.68, 2.69, 2.7, 2.7, 2.72, 2.72, 2.72, 2.74, 2.74]}, "next_atom_beyond_those_A": 3.68, "Voronoi_volume_A3": 13.9, "from_the_nearest_Ir_site_A": 0.01, "Bader_charge_e": 0.84}, "over_the_lowest_form_eV": {"r²SCAN": 0.08}}, {"form": "C", "Re": {"height_A": 1.18, "neighbours_A": {"Ir": [2.39, 2.56, 2.56, 2.6, 2.61, 2.66, 2.66, 2.84, 2.85, 2.85]}, "next_atom_beyond_those_A": 3.67, "Voronoi_volume_A3": 14.5, "from_the_nearest_Ir_site_A": 0.01, "Bader_charge_e": 0.84}, "over_the_lowest_form_eV": {"r²SCAN": 0.1}}], "lowest_form_over_the_lowest_state_of_Re_here_eV": {"r²SCAN": 0.0, "PBEsol": 0.0, "RPBE": 0.0}}, {"defect": "Re in place of Ir, with one Ir vacancy", "searched": {"PET-MAD": {"starts": 224, "forms": 213, "paths": 397}, "r²SCAN": {"forms": 33, "paths": 11, "further_tops_looked_at": 15}}, "forms": [{"form": "A", "Re": {"height_A": 2.63, "neighbours_A": {"Ir": [2.57, 2.57, 2.68, 2.68, 2.71, 2.72, 2.75, 2.75, 2.75, 2.76, 2.76, 2.81]}, "next_atom_beyond_those_A": 3.85, "Voronoi_volume_A3": 14.0, "from_the_nearest_Ir_site_A": 0.12, "Bader_charge_e": 0.85}, "emptiest_Ir_site_before_it_was_emptied": {"height_A": 1.17, "neighbours_A": {"Ir": [2.41, 2.62, 2.62, 2.62, 2.64, 2.69, 2.69, 2.83, 2.85, 2.85]}, "next_atom_beyond_those_A": 3.68, "Voronoi_volume_A3": 14.9}, "nearest_atom_to_that_site_now_A": 2.2, "Re_to_that_A": 3.76, "over_the_lowest_form_eV": {"r²SCAN": 0.0}}, {"form": "B", "Re": {"height_A": 2.66, "neighbours_A": {"Ir": [2.57, 2.6, 2.67, 2.68, 2.69, 2.72, 2.73, 2.75, 2.76, 2.76, 2.77, 2.8]}, "next_atom_beyond_those_A": 3.75, "Voronoi_volume_A3": 14.0, "from_the_nearest_Ir_site_A": 0.09, "Bader_charge_e": 0.85}, "emptiest_Ir_site_before_it_was_emptied": {"height_A": 1.17, "neighbours_A": {"Ir": [2.41, 2.62, 2.62, 2.62, 2.64, 2.69, 2.69, 2.83, 2.85, 2.85]}, "next_atom_beyond_those_A": 3.68, "Voronoi_volume_A3": 14.9}, "nearest_atom_to_that_site_now_A": 2.21, "Re_to_that_A": 5.37, "over_the_lowest_form_eV": {"r²SCAN": 0.08}}, {"form": "C", "Re": {"height_A": 1.86, "neighbours_A": {"Ir": [2.62, 2.65, 2.66, 2.66, 2.68, 2.69, 2.7, 2.74, 2.75, 2.78]}, "next_atom_beyond_those_A": 3.67, "Voronoi_volume_A3": 16.1, "from_the_nearest_Ir_site_A": 0.03, "Bader_charge_e": 0.82}, "emptiest_Ir_site_before_it_was_emptied": {"height_A": 1.17, "neighbours_A": {"Ir": [2.41, 2.62, 2.62, 2.62, 2.64, 2.69, 2.69, 2.83, 2.85, 2.85]}, "next_atom_beyond_those_A": 3.68, "Voronoi_volume_A3": 14.9}, "nearest_atom_to_that_site_now_A": 2.21, "Re_to_that_A": 2.72, "over_the_lowest_form_eV": {"r²SCAN": 0.51}}, {"form": "D", "Re": {"height_A": 1.85, "neighbours_A": {"Ir": [2.62, 2.62, 2.64, 2.68, 2.69, 2.69, 2.74, 2.74, 2.78, 2.78]}, "next_atom_beyond_those_A": 3.68, "Voronoi_volume_A3": 15.9, "from_the_nearest_Ir_site_A": 0.02, "Bader_charge_e": 0.82}, "emptiest_Ir_site_before_it_was_emptied": {"height_A": 1.17, "neighbours_A": {"Ir": [2.41, 2.62, 2.62, 2.62, 2.64, 2.69, 2.69, 2.83, 2.85, 2.85]}, "next_atom_beyond_those_A": 3.68, "Voronoi_volume_A3": 14.9}, "nearest_atom_to_that_site_now_A": 2.21, "Re_to_that_A": 2.62, "over_the_lowest_form_eV": {"r²SCAN": 0.54}}, {"form": "E", "Re": {"height_A": 1.19, "neighbours_A": {"Ir": [2.4, 2.49, 2.49, 2.6, 2.73, 2.74, 2.75, 2.75, 2.85]}, "next_atom_beyond_those_A": 3.62, "Voronoi_volume_A3": 15.7, "from_the_nearest_Ir_site_A": 0.11, "Bader_charge_e": 0.84}, "emptiest_Ir_site_before_it_was_emptied": {"height_A": 1.84, "neighbours_A": {"Ir": [2.62, 2.69, 2.69, 2.74, 2.74, 2.74, 2.75, 2.77, 2.77, 2.8, 2.8]}, "next_atom_beyond_those_A": 3.74, "Voronoi_volume_A3": 15.5}, "nearest_atom_to_that_site_now_A": 2.51, "Re_to_that_A": 2.51, "over_the_lowest_form_eV": {"r²SCAN": 0.8}}, {"form": "F", "Re": {"height_A": 1.2, "neighbours_A": {"Ir": [2.4, 2.55, 2.57, 2.58, 2.6, 2.62, 2.66, 2.74, 2.8, 2.86]}, "next_atom_beyond_those_A": 3.63, "Voronoi_volume_A3": 14.0, "from_the_nearest_Ir_site_A": 0.08, "Bader_charge_e": 0.83}, "emptiest_Ir_site_before_it_was_emptied": {"height_A": 1.17, "neighbours_A": {"Ir": [2.41, 2.62, 2.62, 2.62, 2.64, 2.69, 2.69, 2.83, 2.85, 2.85]}, "next_atom_beyond_those_A": 3.68, "Voronoi_volume_A3": 14.9}, "nearest_atom_to_that_site_now_A": 1.93, "Re_to_that_A": 3.89, "host_atoms_well_off_their_sites": 1, "over_the_lowest_form_eV": {"r²SCAN": 1.01}}], "lowest_form_over_the_lowest_state_of_Re_here_eV": {"r²SCAN": 1.2, "PBEsol": 1.31, "RPBE": 1.1}, "main_hops": [{"hop": 1, "between_forms": ["C", "one that isn't listed"], "atoms_that_move_A": [["Ir", 2.29]], "Ir_at_the_top": {"height_A": 1.82, "neighbours_A": {"Re": [2.47], "Ir": [2.51, 2.56, 2.58, 2.6]}, "next_atom_beyond_those_A": 2.99, "Voronoi_volume_A3": 17.5, "Bader_charge_e": -0.08}, "top_over_the_lowest_form_eV": {"r²SCAN": 1.93}}, {"hop": 2, "between_forms": ["F", "C"], "atoms_that_move_A": [["Re", 2.79], ["Ir", 1.89]], "Re_at_the_top": {"height_A": 1.13, "neighbours_A": {"Ir": [2.42, 2.52, 2.54, 2.55, 2.73, 2.75, 2.87]}, "next_atom_beyond_those_A": 3.22, "Voronoi_volume_A3": 17.1, "Bader_charge_e": 0.84}, "top_over_its_two_ends_eV": {"r²SCAN": [1.01, 1.51]}, "top_over_the_lowest_form_eV": {"r²SCAN": 2.03}}, {"hop": 3, "between_forms": ["D", "E"], "atoms_that_move_A": [["Re", 2.51]], "Re_at_the_top": {"height_A": 0.87, "neighbours_A": {"Ir": [2.45, 2.45, 2.47, 2.53, 2.53, 2.83]}, "next_atom_beyond_those_A": 3.37, "Voronoi_volume_A3": 17.6, "Bader_charge_e": 0.82}, "top_over_its_two_ends_eV": {"r²SCAN": [1.53, 1.27]}, "top_over_the_lowest_form_eV": {"r²SCAN": 2.07}}, {"hop": 4, "between_forms": ["one that isn't listed", "one that isn't listed"], "atoms_that_move_A": [["Ir", 2.45]], "Ir_at_the_top": {"height_A": 0.93, "neighbours_A": {"Ir": [2.48, 2.49, 2.52, 2.58, 2.59, 2.89]}, "next_atom_beyond_those_A": 3.48, "Voronoi_volume_A3": 18.6, "Bader_charge_e": 0.03}, "top_over_the_lowest_form_eV": {"r²SCAN": 2.07}}], "lowest_route_along_[001]": {"hops_in_a_repeat": 14, "repeat_A": {"[001]": 3.85, "[1-20]": 0.0}, "highest_hop": 2, "migration_barrier_eV": {"r²SCAN": 2.03, "PBEsol": 2.07, "RPBE": 1.9}}, "lowest_route_along_[1-20]": {"hops_in_a_repeat": 12, "repeat_A": {"[001]": 1.92, "[1-20]": 4.3}, "highest_hop": 4, "migration_barrier_eV": {"r²SCAN": 2.07, "PBEsol": 2.23, "RPBE": 1.95}}}, {"defect": "Re as an interstitial, or on a site beside an interstitial Ir atom", "searched": {"PET-MAD": {"starts": 156, "forms": 56, "paths": 977}, "r²SCAN": {"forms": 10, "paths": 6, "further_tops_looked_at": 10}}, "forms": [{"form": "A", "Re": {"height_A": 2.81, "neighbours_A": {"Ir": [2.58, 2.62, 2.63, 2.7, 2.71, 2.72, 2.72, 2.72, 2.73, 2.73, 2.77, 2.77]}, "next_atom_beyond_those_A": 3.81, "Voronoi_volume_A3": 13.9, "from_the_nearest_Ir_site_A": 0.06, "Bader_charge_e": 0.86}, "Ir_atom_farthest_off_a_site": {"height_A": 0.1, "neighbours_A": {"Ir": [2.4, 2.42, 2.52, 2.53, 2.55, 2.55, 2.61, 2.75, 2.77]}, "next_atom_beyond_those_A": 3.07, "Voronoi_volume_A3": 13.2, "from_the_nearest_Ir_site_A": 2.09}, "Re_to_that_A": 4.38, "host_atoms_well_off_their_sites": 1, "over_the_lowest_form_eV": {"r²SCAN": 0.0}}, {"form": "B", "Re": {"height_A": 2.75, "neighbours_A": {"Ir": [2.58, 2.61, 2.62, 2.71, 2.72, 2.72, 2.72, 2.72, 2.73, 2.74, 2.77, 2.78]}, "next_atom_beyond_those_A": 3.81, "Voronoi_volume_A3": 13.9, "from_the_nearest_Ir_site_A": 0.05, "Bader_charge_e": 0.86}, "Ir_atom_farthest_off_a_site": {"height_A": 0.01, "neighbours_A": {"Ir": [2.4, 2.41, 2.53, 2.53, 2.54, 2.54, 2.61, 2.73, 2.75]}, "next_atom_beyond_those_A": 3.14, "Voronoi_volume_A3": 13.1, "from_the_nearest_Ir_site_A": 2.1}, "Re_to_that_A": 4.37, "host_atoms_well_off_their_sites": 1, "over_the_lowest_form_eV": {"r²SCAN": 0.05}}, {"form": "C", "Re": {"height_A": 1.24, "neighbours_A": {"Ir": [2.44, 2.51, 2.53, 2.56, 2.6, 2.68, 2.7, 2.7, 2.84, 3.0, 3.13]}, "next_atom_beyond_those_A": 3.64, "Voronoi_volume_A3": 14.2, "from_the_nearest_Ir_site_A": 0.2, "Bader_charge_e": 0.85}, "Ir_atom_farthest_off_a_site": {"height_A": 0.09, "neighbours_A": {"Ir": [2.39, 2.41, 2.53, 2.55, 2.57, 2.61, 2.75, 2.76], "Re": [2.51]}, "next_atom_beyond_those_A": 3.04, "Voronoi_volume_A3": 13.1, "from_the_nearest_Ir_site_A": 2.09}, "Re_to_that_A": 2.51, "host_atoms_well_off_their_sites": 1, "over_the_lowest_form_eV": {"r²SCAN": 0.24}}, {"form": "D", "Re": {"height_A": 0.2, "neighbours_A": {"Ir": [2.35, 2.43, 2.51, 2.51, 2.54, 2.56, 2.56, 2.77, 2.77, 2.92]}, "next_atom_beyond_those_A": 3.4, "Voronoi_volume_A3": 12.9, "from_the_nearest_Ir_site_A": 2.05, "Bader_charge_e": 0.78}, "over_the_lowest_form_eV": {"r²SCAN": 0.42}}, {"form": "E", "Re": {"height_A": 0.05, "neighbours_A": {"Ir": [2.7, 2.72, 2.74, 2.75, 2.79, 2.8, 2.85, 2.87, 2.91, 2.94, 3.04, 3.08, 3.1]}, "next_atom_beyond_those_A": 3.75, "Voronoi_volume_A3": 16.6, "from_the_nearest_Ir_site_A": 0.15, "Bader_charge_e": 0.73}, "Ir_atom_farthest_off_a_site": {"height_A": 0.1, "neighbours_A": {"Ir": [2.39, 2.43, 2.51, 2.52, 2.53, 2.56, 2.61, 2.77], "Re": [2.72]}, "next_atom_beyond_those_A": 3.06, "Voronoi_volume_A3": 13.1, "from_the_nearest_Ir_site_A": 2.1}, "Re_to_that_A": 2.72, "host_atoms_well_off_their_sites": 1, "over_the_lowest_form_eV": {"r²SCAN": 0.76}}], "lowest_form_over_the_lowest_state_of_Re_here_eV": {"r²SCAN": 1.92, "PBEsol": 1.93, "RPBE": 1.7}, "main_hops": [{"hop": 1, "between_forms": ["C", "one that isn't listed"], "atoms_that_move_A": [["Ir", 1.82], ["Ir", 1.09]], "Ir_at_the_top": {"height_A": 0.02, "neighbours_A": {"Ir": [2.36, 2.38, 2.49, 2.51, 2.77, 2.79, 2.81, 2.81, 2.81], "Re": [2.86]}, "next_atom_beyond_those_A": 3.47, "Voronoi_volume_A3": 13.9, "Bader_charge_e": -0.11}, "top_over_the_lowest_form_eV": {"r²SCAN": 1.56}}, {"hop": 2, "between_forms": ["C", "D"], "atoms_that_move_A": [["Re", 2.11], ["Ir", 2.08]], "Re_at_the_top": {"height_A": 0.55, "neighbours_A": {"Ir": [2.39, 2.43, 2.47, 2.51, 2.59, 2.68, 2.72, 2.78]}, "next_atom_beyond_those_A": 3.12, "Voronoi_volume_A3": 14.2, "Bader_charge_e": 0.84}, "top_over_its_two_ends_eV": {"r²SCAN": [1.37, 1.18]}, "top_over_the_lowest_form_eV": {"r²SCAN": 1.6}}, {"hop": 3, "between_forms": ["D", "E"], "atoms_that_move_A": [["Ir", 2.62], ["Re", 2.48]], "Re_at_the_top": {"height_A": 0.04, "neighbours_A": {"Ir": [2.3, 2.47, 2.48, 2.56, 2.56, 2.77, 2.79, 2.91, 2.91]}, "next_atom_beyond_those_A": 3.33, "Voronoi_volume_A3": 14.7, "Bader_charge_e": 0.83}, "top_over_its_two_ends_eV": {"r²SCAN": [1.4, 1.06]}, "top_over_the_lowest_form_eV": {"r²SCAN": 1.82}}], "lowest_route_along_[001]": {"hops_in_a_repeat": 4, "repeat_A": {"[001]": 3.84, "[1-20]": 0.0}, "highest_hop": 2, "migration_barrier_eV": {"r²SCAN": 1.6, "PBEsol": 1.68, "RPBE": 1.51}}, "lowest_route_along_[1-20]": {"hops_in_a_repeat": 4, "repeat_A": {"[001]": 1.92, "[1-20]": 4.3}, "highest_hop": 3, "migration_barrier_eV": {"r²SCAN": 1.82, "PBEsol": 1.93, "RPBE": 1.69}}}], "result": {"in the perfect crystal": {"carried_in_r²SCAN_by": "Re in place of Ir, with one Ir vacancy", "activation_energy_eV": {"r²SCAN": 4.99, "PBEsol": 5.46, "RPBE": 4.78}}, "along [001]": {"carried_in_r²SCAN_by": "Re in place of Ir, with one Ir vacancy", "activation_energy_eV": {"r²SCAN": 3.22, "PBEsol": 3.38, "RPBE": 3.0}}, "along [1-20]": {"carried_in_r²SCAN_by": "Re in place of Ir, with one Ir vacancy", "activation_energy_eV": {"r²SCAN": 3.27, "PBEsol": 3.54, "RPBE": 3.05}}, "segregation_energy_eV_negative_if_bound": {"r²SCAN": -0.07, "PBEsol": -0.07, "RPBE": -0.06}, "easiest_top_over_the_lowest_state_in_the_perfect_crystal_eV": {"r²SCAN": 3.16, "PBEsol": 3.31, "RPBE": 2.94}, "easiest_direction_less_the_perfect_crystal_eV": {"r²SCAN": -1.77, "PBEsol": -2.07, "RPBE": -1.78}, "agreement": "The methods agree on the sign. In r²SCAN, PBEsol and RPBE the activation energy is lower along the boundary. They span 0.30 eV, or 14% of the largest.", "with_the_segregation_energy_counted": {"about": "That difference plus the segregation energy is the change in the activation energy of the flux of Re, while it's dilute and in equilibrium with the perfect crystal. A strongly bound one soon fills its sites, and then gains less.", "easiest_direction_less_the_perfect_crystal_eV": {"r²SCAN": -1.83, "PBEsol": -2.15, "RPBE": -1.84}, "agreement": "The methods agree on the sign. In r²SCAN, PBEsol and RPBE that flux has a lower activation energy along the boundary. They span 0.32 eV, or 15% of the largest."}, "log10_rates": {"about": "The common logarithm of (kT/h) exp(−E/kT), per second, with that activation energy as E. The prefactor is assumed, and entropies and correlation are left out, so it may be off by a few powers of ten.", "at_100_C": {"easiest direction": {"r²SCAN": -30.6, "PBEsol": -32.8, "RPBE": -27.6, "spread": 5.2}, "perfect crystal": {"r²SCAN": -54.5, "PBEsol": -60.9, "RPBE": -51.7, "spread": 9.2}}, "at_400_C": {"easiest direction": {"r²SCAN": -11.0, "PBEsol": -12.2, "RPBE": -9.3, "spread": 2.9}, "perfect crystal": {"r²SCAN": -24.2, "PBEsol": -27.7, "RPBE": -22.6, "spread": 5.1}}}}, "structures": {"of": "Re in place of Ir, with one Ir vacancy, at the boundary, relaxed in r²SCAN", "cell_A": [[9.6125, 4.2988, 0.0], [0.0, 8.5976, 0.0], [0.0, 0.0, 26.6006]], "boundary_at_z_A": 13.3, "symbols": "Ir Ir Ir Ir Ir Ir Ir Ir Ir Ir Ir Ir Ir Ir Ir Ir Ir Ir Ir Ir Ir Ir Ir Ir Ir Ir Ir Ir Ir Ir Ir Ir Ir Ir Ir Ir Ir Ir Ir Ir Ir Ir Ir Ir Ir Ir Ir Ir Ir Ir Ir Ir Ir Ir Ir Ir Ir Ir Ir Ir Ir Ir Ir Ir Ir Ir Ir Ir Ir Ir Ir Ir Ir Ir Ir Ir Ir Ir Ir Ir Ir Ir Ir Ir Ir Ir Ir Ir Ir Ir Ir Ir Ir Ir Ir Ir Ir Ir Ir Ir Ir Ir Ir Ir Ir Ir Ir Ir Ir Ir Ir Ir Ir Ir Ir Ir Ir Ir Ir Ir Ir Ir Ir Ir Ir Ir Ir Ir Ir Ir Ir Ir Ir Ir Ir Ir Ir Ir Ir Ir Ir Ir Ir Ir Ir Ir Ir Ir Re", "lowest_form_A": [[3.84, 0.48, 1.17], [3.84, 3.02, 1.84], [3.84, 3.0, 24.7], [3.84, 0.45, 25.37], [1.92, 2.21, 26.58], [5.77, 4.78, 1.17], [5.77, 7.32, 1.84], [5.77, 7.3, 24.7], [5.77, 4.75, 25.37], [3.84, 6.51, 26.58], [7.69, 9.08, 1.17], [7.69, 11.62, 1.84], [7.69, 11.59, 24.7], [7.69, 9.05, 25.37], [5.77, 10.81, 26.58], [9.61, 4.78, 1.17], [9.61, 7.32, 1.84], [9.61, 7.3, 24.7], [9.61, 4.75, 25.37], [7.69, 6.51, 26.58], [11.54, 9.08, 1.17], [11.54, 11.62, 1.84], [11.54, 11.59, 24.7], [11.54, 9.05, 25.37], [9.61, 10.81, 26.58], [1.92, 1.3, 2.76], [1.92, 3.86, 3.66], [3.84, 2.16, 4.47], [1.92, 0.44, 5.35], [1.92, 3.02, 6.25], [3.84, 1.31, 7.07], [3.84, 3.9, 7.94], [1.92, 2.17, 8.83], [3.84, 0.47, 9.69], [3.84, 3.03, 10.51], [1.93, 1.32, 11.48], [1.92, 3.88, 12.07], [3.84, 2.11, 13.32], [1.9, 3.82, 14.47], [1.92, 1.29, 15.16], [3.84, 0.43, 16.84], [1.94, 2.13, 17.72], [3.85, 3.86, 18.59], [3.84, 1.27, 19.48], [1.92, 2.98, 20.29], [1.92, 0.41, 21.19], [3.84, 2.13, 22.05], [1.92, 3.83, 22.89], [1.92, 1.27, 23.78], [3.84, 5.6, 2.76], [3.84, 8.16, 3.66], [5.76, 6.46, 4.46], [3.84, 4.74, 5.34], [3.84, 7.32, 6.26], [5.76, 5.62, 7.02], [5.76, 8.2, 7.95], [3.84, 6.49, 8.83], [5.76, 4.79, 9.61], [5.74, 7.34, 10.57], [3.84, 5.64, 11.46], [3.85, 8.16, 12.27], [5.77, 6.41, 13.28], [3.85, 5.58, 15.15], [5.71, 7.31, 15.95], [5.74, 4.72, 16.92], [3.84, 6.44, 17.7], [5.76, 8.16, 18.58], [5.77, 5.57, 19.5], [3.85, 7.29, 20.28], [3.84, 4.71, 21.21], [5.77, 6.43, 22.07], [3.84, 8.13, 22.89], [3.84, 5.57, 23.78], [5.77, 9.9, 2.76], [5.77, 12.46, 3.66], [7.69, 10.76, 4.46], [5.77, 9.04, 5.35], [5.77, 11.62, 6.26], [7.69, 9.92, 7.03], [7.69, 12.5, 7.93], [5.77, 10.77, 8.83], [7.69, 9.08, 9.61], [7.69, 11.64, 10.51], [5.76, 9.92, 11.48], [5.77, 12.48, 12.07], [7.71, 10.7, 13.28], [5.79, 12.42, 14.47], [5.77, 9.89, 15.16], [7.69, 11.59, 16.04], [7.7, 9.02, 16.92], [5.75, 10.73, 17.72], [7.68, 12.46, 18.62], [7.71, 9.88, 19.5], [5.77, 11.58, 20.29], [5.77, 9.0, 21.19], [7.69, 10.73, 22.08], [5.77, 12.43, 22.89], [5.77, 9.87, 23.77], [7.69, 5.6, 2.76], [7.69, 8.16, 3.66], [9.61, 6.46, 4.46], [7.69, 4.74, 5.34], [7.69, 7.33, 6.25], [9.61, 5.62, 7.03], [9.61, 8.2, 7.93], [7.68, 6.49, 8.82], [9.61, 4.78, 9.61], [9.61, 7.34, 10.51], [7.69, 5.62, 11.41], [7.7, 8.18, 12.08], [9.6, 6.4, 13.28], [7.69, 8.09, 14.48], [7.69, 5.58, 15.14], [9.61, 7.29, 16.04], [9.61, 4.72, 16.92], [7.68, 6.45, 17.74], [9.62, 8.16, 18.62], [9.59, 5.58, 19.5], [7.68, 7.29, 20.3], [7.69, 4.7, 21.2], [9.61, 6.43, 22.08], [7.69, 8.13, 22.89], [7.69, 5.57, 23.78], [9.61, 9.9, 2.76], [9.61, 12.46, 3.66], [11.54, 10.76, 4.46], [9.61, 9.04, 5.34], [9.62, 11.62, 6.25], [11.54, 9.92, 7.02], [11.54, 12.5, 7.95], [9.62, 10.79, 8.82], [11.54, 9.09, 9.61], [11.56, 11.64, 10.58], [9.61, 9.92, 11.41], [9.61, 12.48, 12.08], [11.54, 10.7, 13.28], [9.62, 12.39, 14.48], [9.62, 9.88, 15.14], [11.59, 11.61, 15.95], [11.56, 9.02, 16.92], [9.62, 10.75, 17.74], [11.54, 12.46, 18.58], [11.54, 9.87, 19.5], [9.62, 11.59, 20.3], [9.62, 9.0, 21.2], [11.54, 10.73, 22.07], [9.61, 12.43, 22.89], [9.61, 9.87, 23.78], [3.84, 2.99, 15.93]], "top_of_the_easiest_route_A": [[3.84, 0.48, 1.17], [3.84, 3.02, 1.84], [3.84, 3.0, 24.7], [3.84, 0.45, 25.37], [1.92, 2.21, 26.58], [5.77, 4.78, 1.17], [5.77, 7.32, 1.84], [5.77, 7.3, 24.7], [5.77, 4.75, 25.37], [3.84, 6.51, 26.58], [7.69, 9.08, 1.17], [7.69, 11.62, 1.84], [7.69, 11.59, 24.7], [7.69, 9.05, 25.37], [5.77, 10.81, 26.58], [9.61, 4.78, 1.17], [9.61, 7.32, 1.84], [9.61, 7.3, 24.7], [9.61, 4.75, 25.37], [7.69, 6.51, 26.58], [11.54, 9.08, 1.17], [11.54, 11.62, 1.84], [11.54, 11.59, 24.7], [11.54, 9.05, 25.37], [9.61, 10.81, 26.58], [1.92, 1.3, 2.75], [1.92, 3.86, 3.65], [3.84, 2.15, 4.46], [1.92, 0.43, 5.34], [1.92, 3.01, 6.25], [3.84, 1.3, 7.02], [3.84, 3.89, 7.94], [1.92, 2.17, 8.82], [3.84, 0.46, 9.61], [3.84, 3.03, 10.55], [1.91, 1.3, 11.44], [1.88, 3.8, 12.18], [3.82, 2.16, 13.39], [1.91, 1.31, 15.16], [3.82, 2.95, 16.12], [3.85, 0.43, 16.93], [1.9, 2.14, 17.74], [3.85, 3.88, 18.61], [3.85, 1.29, 19.52], [1.92, 3.0, 20.29], [1.92, 0.42, 21.2], [3.85, 2.14, 22.08], [1.93, 3.84, 22.89], [1.92, 1.28, 23.78], [3.84, 5.6, 2.76], [3.84, 8.15, 3.65], [5.77, 6.45, 4.46], [3.84, 4.73, 5.35], [3.84, 7.31, 6.25], [5.77, 5.6, 7.04], [5.76, 8.19, 7.93], [3.84, 6.45, 8.82], [5.76, 4.74, 9.64], [5.77, 7.32, 10.5], [3.84, 5.59, 11.46], [3.85, 8.14, 12.06], [5.79, 6.52, 13.25], [3.87, 8.17, 14.47], [5.74, 7.31, 16.01], [5.77, 4.77, 16.94], [3.85, 6.44, 17.74], [5.78, 8.17, 18.61], [5.78, 5.6, 19.5], [3.85, 7.3, 20.3], [3.85, 4.72, 21.2], [5.77, 6.44, 22.08], [3.85, 8.14, 22.88], [3.85, 5.58, 23.79], [5.77, 9.9, 2.76], [5.76, 12.46, 3.65], [7.69, 10.75, 4.46], [5.76, 9.03, 5.34], [5.76, 11.61, 6.25], [7.68, 9.9, 7.02], [7.69, 12.48, 7.93], [5.75, 10.76, 8.81], [7.69, 9.06, 9.61], [7.69, 11.61, 10.51], [5.76, 9.91, 11.43], [5.81, 12.43, 12.12], [7.71, 10.68, 13.24], [5.29, 12.8, 14.47], [5.78, 9.94, 15.15], [7.65, 11.64, 15.97], [7.71, 9.06, 16.91], [5.81, 10.74, 17.75], [7.69, 12.48, 18.61], [7.7, 9.89, 19.51], [5.77, 11.6, 20.3], [5.78, 9.01, 21.2], [7.69, 10.74, 22.08], [5.77, 12.44, 22.89], [5.77, 9.88, 23.78], [7.69, 5.6, 2.76], [7.69, 8.16, 3.65], [9.61, 6.45, 4.46], [7.69, 4.73, 5.34], [7.69, 7.31, 6.24], [9.61, 5.6, 7.02], [9.61, 8.18, 7.93], [7.68, 6.45, 8.79], [9.61, 4.76, 9.6], [9.59, 7.3, 10.51], [7.68, 5.6, 11.41], [7.69, 8.14, 12.06], [9.58, 6.38, 13.24], [7.71, 8.16, 14.47], [7.65, 5.6, 15.12], [9.67, 7.32, 15.93], [9.61, 4.76, 16.92], [7.71, 6.45, 17.72], [9.62, 8.17, 18.61], [9.61, 5.59, 19.52], [7.7, 7.3, 20.29], [7.69, 4.71, 21.21], [9.62, 6.44, 22.08], [7.69, 8.14, 22.89], [7.69, 5.58, 23.78], [9.61, 9.9, 2.76], [9.61, 12.45, 3.65], [11.53, 10.75, 4.47], [9.61, 9.03, 5.34], [9.61, 11.61, 6.24], [11.53, 9.9, 7.04], [11.53, 12.49, 7.92], [9.62, 10.75, 8.8], [11.53, 9.04, 9.66], [11.53, 11.62, 10.52], [9.6, 9.89, 11.42], [9.58, 12.45, 12.07], [11.56, 10.83, 13.27], [9.61, 12.45, 14.47], [9.66, 9.88, 15.1], [11.59, 11.58, 16.0], [11.56, 9.03, 16.88], [9.6, 10.74, 17.71], [11.54, 12.47, 18.61], [11.53, 9.9, 19.49], [9.61, 11.6, 20.28], [9.61, 9.02, 21.2], [11.54, 10.74, 22.08], [9.61, 12.44, 22.89], [9.61, 9.87, 23.78], [2.56, 4.38, 14.43]]}, "notes_on_the_results": {"doubts": ["For Re in place of Ir, with one Ir vacancy, in the perfect crystal: the final single point at its highest point in any direction is magnetic, which lowers it by 0.19 eV in r²SCAN and 0.07 eV in RPBE, and it wasn't relaxed in that state."]}, "run_times": ["search for forms and paths on the learned potential PET-MAD, 21 runs (107 to 151 atoms): 2 to 4,530 s each on 8 vCPUs (AMD EPYC, Intel Xeon).", "search for forms and paths on the learned potential PET-MAD, 2 runs (149 to 151 atoms): 2,164 to 11,621 s each on 16 vCPUs (AMD EPYC).", "r²SCAN relaxations of forms, paths and saddles in the DFT code, 72 runs (149 to 151 atoms): 411 to 9,997 s each on 16 vCPUs (AMD EPYC, Intel Xeon).", "r²SCAN single point, with a search for lower electronic states, in the DFT code, 29 runs (107 to 151 atoms): 41 to 76 s each on one H200.", "PBEsol stresses of the perfect crystal, for its lattice, in the DFT code (1 atoms): 5 s on 16 vCPUs (AMD EPYC).", "PBEsol single point, with a search for lower electronic states, in the DFT code, 11 runs (149 to 151 atoms): 22 to 31 s each on one H200.", "RPBE stresses of the perfect crystal, for its lattice, in the DFT code (1 atoms): 5 s on 16 vCPUs (AMD EPYC).", "RPBE single point, with a search for lower electronic states, in the DFT code, 11 runs (149 to 151 atoms): 23 to 36 s each on one H200.", "r²SCAN relaxations of forms, paths and saddles in the DFT code, 5 runs (107 to 108 atoms): 296 to 993 s each on 8 vCPUs (AMD EPYC).", "PBEsol single point, with a search for lower electronic states, in the DFT code, 5 runs (107 to 108 atoms): 193 to 573 s each on 8 vCPUs (AMD EPYC, Intel Xeon).", "RPBE single point, with a search for lower electronic states, in the DFT code, 5 runs (107 to 108 atoms): 237 to 641 s each on 8 vCPUs (AMD EPYC, Intel Xeon)."]}